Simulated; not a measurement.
{"reaction": "SiCl(CH3)3 + cyclo[NHSiH2NHSiH2] → Si(CH3)3(cyclo[NSiH2NHSiH2]) + HCl", "site": "cyclo[NHSiH2NHSiH2] stands for a silazane ring of two Si. The surface is silicon nitride.", "what": "Exchange. It breaks Si–Cl and H–N, and makes Si–N and H–Cl.", "about": "In area-selective deposition, unwanted growth often starts at a few sites or flaws of the surface that should stay bare. This is one first reaction at such a site, of a precursor, a fragment of one, an inhibitor, a co-reactant or a by-product. The second reactant is a small molecule that stands for one site of a surface, and its other groups only cap the bonds that would go on into the solid. It's free in the gas, so it lacks the solid's stiffness, crowding and neighbouring sites, and a cap that bends round and binds can set a value or a trend. Each molecule is taken as a monomer, though some dimerise, as many of Al's do. The entropies and rates are those of two free molecules, so they don't give a chance of sticking to a surface. The reaction was listed by rule, so the same pair may react faster in another way, and its molecules may never have been made. A complex may be held by a cap, and needn't be the lowest. Formulas show which atoms were joined at the start, and no multiple bonds.", "method": {"program": "PySCF 2.15.1, in Gaussian basis sets with density fitting. Elements beyond Kr have scalar-relativistic core potentials, and lighter ones no relativity.", "search": "The learned potential OrbMol-v2 searched each molecule's shapes, conformers and spins. It sought the path from random guesses with the bonds half made, and by drawing the free molecules together, and followed each saddle down on both sides. Isomers of one complex are taken to interconvert freely.", "structures": "The lowest few forms of each molecule and the lowest path's saddles were relaxed in ωB97X-D3(BJ), in def2-TZVP with def2-SVP on C and H. So were that path's intermediates, and the reactants' complex and the deepest one where the potential binds them by over 34 kJ/mol, in one whole spin. That functional also gave the harmonic vibrations (by finite differences), the dipoles, the Mayer bond orders and the Hirshfeld charges, whose free atoms are spherical, spin-restricted Hartree–Fock ones.", "energies": "Single points on those structures in def2-TZVPD, with no counterpoise correction. ωB97M-V is the main method, and each molecule has the spin that is lowest in it. Open shells are unrestricted, and so is a singlet saddle, pair's complex or molecule with a partly filled d shell, where ωB97X-D3(BJ) finds that lower. Those states were tested for stability only in that functional, from which the others start. The d⁰ molecules of Cr, Ru and Os were tested too, unless a doubt says otherwise, but are taken as open shells only where all four functionals prefer that by 8 kJ/mol or more, since exact exchange favours it. Other singlet molecules are restricted and untested. r²SCAN has no exact exchange, and usually puts barriers too low. Spin–orbit coupling is left out, but for the levels of free O, OH and halogen atoms, which are from separate first-order PBE0 runs in our DFT code.", "CCSD(T)": "On restricted Hartree–Fock orbitals with a frozen core, in def2-TZVPP, plus MP2's change on going to def2-QZVPP. It isn't extrapolated to a complete basis. Transition metals' outer s and p shells, and the d shells of Ga to Br and In to I, are correlated in these valence bases with no counterpoise correction, which overbinds their saddles and complexes (by up to 26 kJ/mol, or 39%, in a few tests in MP2).", "thermal_terms": "Ideal gases at 1 bar, of rigid rotors with unscaled harmonic vibrations, each in one conformer. The entropy of modes under about 100 cm⁻¹ is damped by Grimme's formula. All the methods share these terms.", "rates": "Transition-state theory from the free reactants over each saddle, with Eckart's tunnelling. That is in series with their meeting, as hard spheres 5 Å across, and with the products' parting, by detailed balance with such a meeting (or for a single product, with its falling apart at kT/h). They're forward rates, in the limit of high pressure, with any complex in a steady state. An error of 10 kJ/mol changes one eightfold at 300 °C. The shared entropies' error can be tenfold too, and isn't in the spread."}, "known_errors": ["Against measurements on small molecules, ωB97M-V missed three of our five marks. Its reaction enthalpies are off by 7 kJ/mol on average (8%) in 27 cases with no transition metal, which passed, and by 20 (24%) in 14 with one, which missed. Its 16 rates of abstraction are off threefold on average, which passed. Its 12 other rates are off twentyfold, and their changes between like cases by 106%, which missed. The worst are its only two of transition metals: Ti(NMe2)4 with NH3 is ten million times too slow, for no known reason, and Fe(CO)4 with H2, which changes spin, 20,000 times too fast. Its 20 activation energies are off by 7 kJ/mol (42%), which missed. In that order CCSD(T), which lacks that Ti case, is off by 6%, 16%, elevenfold, eightfold and 21%. Four more cases have no calculated rate. Nearly all the rates are of silanes and germanes, and none is of Mo, W, Ru, Rh or Ir, nor of an exchange between centres, a silylation, an addition to an oxo or a transfer of O.", "In 47 random cases with a rate, most of them small, a separate search from other random starts gave one over ten times higher in 1 (2%), by 300,000 times, and over ten times lower in 2.", "DFT refines only the potential's lowest saddle for a stage, unless that fails. ", "No site's model was checked against a measurement on a surface. So a small difference between two sites may be chance."], "molecules": {"SiCl(CH3)3": {"spin": "singlet", "reacting_bonds": ["Si–Cl 2.08 Å, order 1.09"], "charges_e": ["Si +0.39"], "dipole_D": 2.32, "symmetry_number": 3}, "cyclo[NHSiH2NHSiH2]": {"spin": "singlet", "reacting_bonds": ["H–N 1.00 Å, order 0.96"], "dipole_D": 0.0, "symmetry_number": 4}, "Si(CH3)3(cyclo[NSiH2NHSiH2])": {"spin": "singlet", "reacting_bonds": ["Si–N 1.73 Å, order 1.06"], "charges_e": ["Si +0.43"], "dipole_D": 0.3, "symmetry_number": 1}, "HCl": {"spin": "singlet", "reacting_bonds": ["H–Cl 1.28 Å, order 0.99"], "dipole_D": 1.26, "symmetry_number": 1}}, "reaction_enthalpy_at_298_K_kJ_mol": {"ωB97M-V": 28.1, "PW6B95-D3(BJ)": 29.2, "PBE0-D3(BJ)": 28.6, "r²SCAN-D4": 30.0, "CCSD(T)": 23.2, "range": "6.8 kJ/mol, 24% of their mean size", "signs": "agree"}, "of_which_zero_point_kJ_mol": -10.1, "reaction_entropy_at_298_K_J_mol_K": -2.1, "ωB97M-V_reaction_free_energy_at_1_bar_kJ_mol": {"100 °C": 29.7, "200 °C": 31.0, "300 °C": 32.3, "400 °C": 33.7}, "paths": [{"whole_spin": "singlet", "tries": 176, "path": "The lowest found. A lower one may exist.", "stages": [{"saddle_between": "the reactants' complex and the products' complex, by descents on the potential, whose saddle is like this one", "imaginary_mode_cm-1": "116i", "enthalpy_over_the_free_reactants_at_298_K_kJ_mol": {"ωB97M-V": 105.6, "PW6B95-D3(BJ)": 104.6, "PBE0-D3(BJ)": 101.7, "r²SCAN-D4": 107.5, "CCSD(T)": 109.9, "range": "8.2 kJ/mol, 8% of their mean size", "signs": "agree"}, "of_which_zero_point_kJ_mol": 9.5, "entropy_at_298_K_J_mol_K": -180.4, "parting": ["Si–Cl 2.39 Å, order 0.69", "H–N 1.02 Å, order 0.85"], "forming": ["Si–N 2.02 Å, order 0.63", "H–Cl 2.17 Å, order 0.10"], "charge_on_the_first_reactants_atoms_e": -0.27, "structure_Å": "C 0.00 0.00 0.00; H 1.00 -0.18 -0.43; H -0.31 1.02 -0.25; H -0.71 -0.68 -0.50; Si 0.02 -0.21 1.86; C 1.51 -1.33 2.32; H 2.39 -0.88 1.82; H 1.72 -1.28 3.40; H 1.49 -2.39 2.03; C 0.69 1.32 2.75; H 1.78 1.38 2.64; H 0.46 1.26 3.83; H 0.22 2.24 2.37; Cl -2.13 0.76 2.26; N -1.20 -1.81 2.05; H -2.10 -1.37 1.86; Si -0.85 -3.32 1.14; H 0.35 -3.28 0.28; H -2.03 -3.69 0.32; N -0.71 -4.12 2.66; H -0.48 -5.06 2.92; Si -1.19 -2.74 3.59; H -0.21 -2.24 4.58; H -2.54 -2.79 4.18"}]}], "rates": {"°C": [100, 200, 300, 400], "log10_rate_constant_cm3_per_molecule_and_s": {"ωB97M-V": [-30.7, -27.5, -25.4, -23.9], "PW6B95-D3(BJ)": [-30.6, -27.4, -25.3, -23.8], "PBE0-D3(BJ)": [-30.2, -27.1, -25.0, -23.6], "r²SCAN-D4": [-31.0, -27.7, -25.6, -24.0], "CCSD(T)": [-31.3, -28.0, -25.8, -24.2], "range": [1.1, 0.9, 0.8, 0.6]}, "ωB97M-V_log10_chance_per_collision": [-21.2, -18.1, -16.0, -14.5], "ωB97M-V_limited_at_300_°C_by": "a saddle", "ωB97M-V_tunnelling_factor_at_the_highest_saddle": [1.0, 1.0, 1.0, 1.0]}, "doubts": ["Some of these results are doubtful; see the notes after them."], "notes_on_the_results": {"doubts": ["cyclo[NHSiH2NHSiH2] has an imaginary mode, of 164i cm⁻¹, which is counted as real. A lower structure may lie near."]}, "run_times": ["search over shapes, conformers and spins, with the learned potential OrbMol-v2, 4 runs (2 to 22 atoms): 10 to 42 s each on 4 vCPUs (AMD EPYC, Intel Xeon).", "ωB97X-D3(BJ) relaxations and vibrations, and single points in four functionals, in PySCF, 3 runs (10 to 22 atoms): 187 to 1,384 s each on 8 vCPUs (AMD EPYC, Intel Xeon).", "ωB97X-D3(BJ) relaxations and vibrations, and single points in four functionals, in PySCF (2 atoms): 8 s on 4 vCPUs (AMD EPYC).", "search for a reaction's path, with the learned potential OrbMol-v2, 2 runs (24 atoms): 877 to 1,151 s each on 16 vCPUs (AMD EPYC).", "ωB97X-D3(BJ) saddle search and vibrations, and single points in four functionals, in PySCF (24 atoms): 1,231 s on 16 vCPUs (AMD EPYC).", "CCSD(T) in a triple-zeta basis, and MP2 in that and a quadruple-zeta one, in PySCF, 2 runs (22 to 24 atoms): 4,630 to 8,458 s each on 32 vCPUs (AMD EPYC).", "CCSD(T) in a triple-zeta basis, and MP2 in that and a quadruple-zeta one, in PySCF (14 atoms): 504 s on 16 vCPUs (AMD EPYC).", "CCSD(T) in a triple-zeta basis, and MP2 in that and a quadruple-zeta one, in PySCF (10 atoms): 264 s on 8 vCPUs (AMD EPYC).", "CCSD(T) in a triple-zeta basis, and MP2 in that and a quadruple-zeta one, in PySCF (2 atoms): 4 s on 4 vCPUs (AMD EPYC)."]}